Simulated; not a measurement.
{"property": "nucleation of a metal on a surface: a small cluster", "metal": "W", "atoms": 2, "substrate": "Si(110), with one H on each top Si atom", "series": ["W clusters on Si(110), with one H on each top Si atom, by the number of atoms", "Clusters of 2 atoms on Si(110), with one H on each top Si atom, by the metal", "Clusters of 2 W atoms, by the substrate"], "slab": "The slab was cut from the bulk crystal, with 5 atomic layers and an H-capped back. The lowest layer and its H are held. Its cell has 84 atoms.", "method": "Plane-wave PAW DFT, with a dipole correction, a 2×2 k-mesh shifted off Γ and 0.03 eV of Gaussian smearing, from which the energies are extrapolated to none. r²SCAN+rVV10 (cutoff 510 eV) chose the structures. PBEsol (510 eV) and rev-vdW-DF2 (510 eV) relaxed those again wherever they give a value, with no wider search. All are on r²SCAN+rVV10's lattice. HSE06+D3(BJ) (510 eV) gives single points on r²SCAN+rVV10's structures. In the DFT code each final energy had a search for lower electronic states with collinear spins, which doesn't try every magnetic order. There is no spin–orbit, zero-point or thermal term, and no vibrations were calculated. The free atom is in each method's lowest state, which needn't be the real atom's.", "search": "The learned potentials PET-MAD-S v1.6.0 and PET-OMat-S v1.0.0 (with D3) and a third one relaxed 430 random, grown and altered starts, and any that split or came within 4.3 Å of its periodic image was dropped. r²SCAN+rVV10 at 450 eV on a 1×1 k-mesh shifted off Γ began to relax 8 of their low structures, and went on with 2, of which 1 had the full settings. A potential also chose some of the relaxations' steps, but every structure here ends on DFT's own forces (at most 0.06 eV/Å, or 0.08 in the other relaxed methods).", "definitions": "On the learned potentials most of this metal's clusters break bonds of this surface, so flat and heaped ones aren't compared. The energies are of the lowest structure that was met by relaxing clusters onto the surface, and include any reaction, so the binding against free atoms is only a lower bound. A positive binding is a gain.", "known_errors": "This method missed our own marks against measurements. In r²SCAN+rVV10, dimers' binding on metals had a median error of 47% (0.09 eV; always guessing the measured median gives 34%), too strong in 6 of 14, with the right sign in 10 of 11 changes over 0.1 eV. Lone atoms' binding, nearly all on metals, had a median error of 26% (0.53 eV; always guessing the measured median gives 15%), too strong in 21 of 26, with the right sign in 48 of 62 changes over 0.1 eV. Whether the flat cluster of six is the lower gave the observed wetting in 50 of 59 pairs, and wrongly said 'wets' in 9 and 'does not wet' in 0, while guessing that metals alone are wetted gets 50. No nitride, silica or passivated face was among these. A search of twice the effort from another seed, on 5 random pairs of this sort, ended over 0.1 eV lower for 3 of 10 structures and as much higher for 1 (by at most 0.6 eV, or 4% of that one's binding against free atoms).", "doubts": ["Some of these results are doubtful; see the notes after them."], "energies_eV": {"energy per atom over the bulk metal": {"r²SCAN+rVV10": 3.23, "PBEsol": 2.65, "rev-vdW-DF2": 3.09}, "binding per atom, against free atoms": {"r²SCAN+rVV10": 5.12, "PBEsol": 6.5, "rev-vdW-DF2": 5.64, "HSE06+D3(BJ)": 5.08}}, "structures_in_r²SCAN+rVV10": {"surface_cell_ang": [[11.53, 0.0], [0.0, 10.87]], "lowest": {"shape": "a line", "distances_between_neighbours_ang": [2.54], "each_atom's_nearest_in_the_slab_ang": ["H 1.70, H 1.76, Si 2.38, Si 2.56, Si 2.59, Si 2.60, Si 2.66, Si 2.70", "H 1.71, Si 2.40, Si 2.47, Si 2.48, Si 2.54, Si 2.68, Si 2.69"], "heights_over_the_clean_slab's_highest_atom_but_H_ang": [0.03, 0.09], "slab_bonds_parted": {"H–Si": 3, "Si–Si": 1}, "largest_move_of_a_slab_atom_but_H_ang": 0.93, "bader_charge_e": 1.01, "atoms'_Hirshfeld_moments_muB": [0.0, 0.0], "moment_of_the_cell_muB": 0.0, "highest_filled_and_lowest_empty_level_on_the_mesh_from_the_vacuum_eV": [-4.98, -4.12], "binding_within_the_cluster_lifted_off_and_frozen_eV": 2.81, "binding_of_that_frozen_cluster_to_the_slab_eV": 7.43, "distance_to_its_periodic_image_ang": 9.5, "atoms_from_its_middle_ang": ["W -1.07 -0.68 -0.03", "W 1.07 0.68 0.03"], "nearest_slab_atoms_ang": ["H -1.13 -0.92 1.66", "H 1.40 0.63 1.70", "H -2.19 0.51 0.63", "Si -2.99 -2.09 -0.05", "Si 3.04 2.05 0.01", "Si -1.03 1.98 0.01", "Si 0.79 -0.68 -2.02", "Si 1.14 -1.73 0.82", "Si -0.84 -3.23 -0.10", "Si -1.02 0.86 -2.13", "Si 2.86 0.73 -1.97", "Si 1.00 3.36 -0.08", "Si -2.92 -0.66 -1.99"]}}, "states_in_HSE06+D3(BJ)": {"lowest": {"moment_of_the_cell_muB": 0.0, "highest_filled_and_lowest_empty_level_on_the_mesh_from_the_vacuum_eV": [-5.11, -3.9]}, "clean slab": {"band_edges_from_the_vacuum_on_a_2x2_mesh_through_Gamma_eV": [-5.05, -3.4]}}, "lone_adatom": {"in_r²SCAN+rVV10": {"each_atom's_nearest_in_the_slab_ang": ["H 1.69, H 1.69, H 1.69, Si 2.42, Si 2.42, Si 2.57, Si 2.76, Si 2.78"], "heights_over_the_clean_slab's_highest_atom_but_H_ang": [0.36], "slab_bonds_parted": {"H–Si": 3}, "largest_move_of_a_slab_atom_but_H_ang": 0.16, "atoms'_Hirshfeld_moments_muB": [0.0], "moment_of_the_cell_muB": 0.0, "highest_filled_and_lowest_empty_level_on_the_mesh_from_the_vacuum_eV": [-5.29, -3.9]}}, "free_atom's_unpaired_electrons": {"r²SCAN+rVV10": 6.0, "PBEsol": 6.0, "rev-vdW-DF2": 6.0, "HSE06+D3(BJ)": 6.0}, "bulk_metal_cohesive_energy_eV": {"r²SCAN+rVV10": 8.35, "PBEsol": 9.14, "rev-vdW-DF2": 8.73}, "clean_slab_in_r²SCAN+rVV10": {"band_edges_from_the_vacuum_on_a_2x2_mesh_through_Gamma_eV": [-4.82, -3.58]}, "notes_on_the_results": {"doubts": ["Where a surface reacts, a wider search often finds a lower lone adatom, and this one has had none. So no binding of a lone adatom, or against one, is given.", "On the learned potentials, bonds of the slab parted under 100% of the clusters of four that were let down on it. Such structures are many, so a lower one may well have been missed, for the lone adatom too."]}, "run_times": ["relaxations with a learned potential, and not DFT, 3 runs (85 to 86 atoms): 11 to 18 s each on one shared H100.", "search for a cluster's structures on the learned potential PET-MAD-S v1.6.0, 2 runs (85 to 86 atoms): 716 to 985 s each on 8 vCPUs (AMD EPYC).", "search for a cluster's structures on the learned potential PET-OMat-S v1.0.0, 2 runs (85 to 86 atoms): 518 to 760 s each on 8 vCPUs (AMD EPYC).", "r²SCAN+rVV10 points of a first look at a cluster, in the DFT code, 10 runs (85 to 86 atoms): 132 to 231 s each on 8 vCPUs (AMD EPYC, AMD EPYC 9755, Intel Xeon).", "r²SCAN+rVV10 points of a first look at a cluster (first steps chosen on PET-MAD-S v1.6.0, corrected to them), in the DFT code, 4 runs (85 to 86 atoms): 212 to 375 s each on 8 vCPUs (AMD EPYC 9755, Intel Xeon).", "r²SCAN+rVV10 points of a first look at a cluster (first steps chosen on PET-OMat-S v1.0.0, corrected to them), in the DFT code, 2 runs (85 to 86 atoms): 145 to 270 s each on 8 vCPUs (Intel Xeon).", "r²SCAN+rVV10 points that relax a cluster (first steps chosen on PET-OMat-S v1.0.0, corrected to them), in the DFT code (86 atoms): 68 s on 8 vCPUs (Intel Xeon).", "r²SCAN+rVV10 points that relax a cluster (first steps chosen on PET-MAD-S v1.6.0, corrected to them), in the DFT code, 3 runs (85 to 86 atoms): 92 to 176 s each on 8 vCPUs (AMD EPYC 9755, Intel Xeon).", "r²SCAN+rVV10 points that relax a cluster, with the search for lower states (first steps chosen on PET-OMat-S v1.0.0, corrected to them), in the DFT code (86 atoms): 352 s on 16 vCPUs (AMD EPYC 9755).", "PBEsol points that relax a cluster, with the search for lower states (first steps chosen on PET-OMat-S v1.0.0, corrected to them), in the DFT code (86 atoms): 119 s on 16 vCPUs (Intel Xeon).", "rev-vdW-DF2 points that relax a cluster, with the search for lower states (first steps chosen on PET-OMat-S v1.0.0, corrected to them), in the DFT code (86 atoms): 239 s on 16 vCPUs (AMD EPYC).", "HSE06+D3(BJ) single point of a cluster on its slab, with the search for lower states, in the DFT code (86 atoms): 34 s on one H100.", "r²SCAN+rVV10 single points of a cluster lifted off its slab, with the search for lower states, in the DFT code (2 atoms): 142 s on 8 vCPUs (AMD EPYC 9755).", "r²SCAN+rVV10 relaxation of a clean slab (84 atoms): 176 s on 16 vCPUs (AMD EPYC 9755).", "test of whether clusters break a slab's bonds, on the learned potential PET-MAD-S v1.6.0 (88 atoms): 203 s on 4 vCPUs (Intel Xeon).", "test of whether clusters break a slab's bonds, on the learned potential PET-OMat-S v1.0.0 (88 atoms): 153 s on 4 vCPUs (Intel Xeon).", "drawing of a cluster's random starts, 5 runs (85 to 87 atoms): 3 to 4 s each on 4 vCPUs (AMD EPYC).", "r²SCAN+rVV10 points that relax a cluster, in the DFT code (85 atoms): 86 s on 8 vCPUs (Intel Xeon).", "r²SCAN+rVV10 points that relax a cluster, with the search for lower states, in the DFT code (85 atoms): 184 s on 16 vCPUs (Intel Xeon).", "PBEsol relaxation of a clean slab, 2 runs (84 atoms): 14 to 69 s each on 16 vCPUs (Intel Xeon, Intel Xeon 6975P-C).", "PBEsol points that relax a cluster, with the search for lower states, in the DFT code (85 atoms): 126 s on 16 vCPUs (AMD EPYC 9755).", "rev-vdW-DF2 relaxation of a clean slab, 2 runs (84 atoms): 18 to 80 s each on 16 vCPUs (AMD EPYC).", "rev-vdW-DF2 points that relax a cluster, with the search for lower states, in the DFT code (85 atoms): 62 s on 16 vCPUs (AMD EPYC).", "HSE06+D3(BJ) single point of a cluster on its slab, with the search for lower states, in the DFT code (85 atoms): 738 s on 32 vCPUs (AMD EPYC 9755).", "r²SCAN+rVV10 single point of a clean slab, with the search for lower states, in the DFT code (84 atoms): 144 s on 16 vCPUs (AMD EPYC 9755).", "r²SCAN+rVV10 states of a free atom in the DFT code (1 atoms): 32 s on 8 vCPUs (AMD EPYC).", "r²SCAN+rVV10 relaxation of a bulk metal in the DFT code (1 atoms): 8 s on 8 vCPUs (AMD EPYC).", "r²SCAN+rVV10 single point of a clean slab, for its band edges, in the DFT code (84 atoms): 19 s on 32 vCPUs (AMD EPYC).", "PBEsol single point of a clean slab, with the search for lower states, in the DFT code (84 atoms): 36 s on 16 vCPUs (AMD EPYC).", "PBEsol states of a free atom in the DFT code (1 atoms): 14 s on 8 vCPUs (AMD EPYC).", "PBEsol relaxation of a bulk metal in the DFT code (1 atoms): 8 s on 8 vCPUs (AMD EPYC).", "rev-vdW-DF2 single point of a clean slab, with the search for lower states, in the DFT code (84 atoms): 111 s on 16 vCPUs (Intel Xeon).", "rev-vdW-DF2 states of a free atom in the DFT code (1 atoms): 27 s on 8 vCPUs (AMD EPYC).", "rev-vdW-DF2 relaxation of a bulk metal in the DFT code (1 atoms): 9 s on 8 vCPUs (AMD EPYC).", "HSE06+D3(BJ) single point of a clean slab, with the search for lower states, in the DFT code (84 atoms): 672 s on 32 vCPUs (AMD EPYC).", "HSE06+D3(BJ) states of a free atom in the DFT code (1 atoms): 36 s on 8 vCPUs (AMD EPYC).", "HSE06+D3(BJ) single point of a clean slab, for its band edges, in the DFT code (84 atoms): 44 s on 32 vCPUs (AMD EPYC 9755)."]}